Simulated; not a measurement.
{"material": "Fm-3m SrF₂(110) on Pmc2₁ AlInN₂(100) [wurtzite (11-20)]", "family": "junctions of semiconductors and insulators", "design": {"substrate": "AlInN2", "film": "SrF2", "fit": 1}, "method": "One abrupt interface between two stoichiometric slabs in vacuum, at 0 K, with the film strained to the substrate. Indices are on the axes of each space group's standard setting. Each crystal was relaxed beforehand in r²SCAN+rVV10 in VASP. The learned potential PET-MAD ranked its faces and endings, and with D3 chose the arrangement, and but for magnetic metals and some other magnets set the film's thinning and inner displacements and each slab's far face, which DFT holds as they are. r²SCAN+rVV10 in our DFT code (PAW, 480 eV, dipole correction) relaxed up to 6 Å on each side of the interface, and the same atoms of each slab alone, for up to three pairs of endings. The values are those of the pair with the highest work of separation less the cost of its two cuts, which is the potential's less what the bare slabs gain in DFT. Band edges are those of the unstrained bulk crystals in HSE06, plus any spin–orbit shift from r²SCAN in VASP, lined up by the atoms' potentials in each slab's middle, and followed to the interface along any field there.", "check_against_measurements": {"summary": "The valence offsets were compared with published measurements on 103 pairs, whatever face was measured, and the conduction offsets on 40, many of them derived from measured gaps. They were 0.91 and 0.93 eV off (root mean square). Half of the valence offsets were within 0.38 eV, but 19 missed by over 1 eV, and the worst by 3.9 eV. Sorted afterwards, those with a face that is said to be made neutral by a partly filled plane, or with a warning of a field, did no better than predicting no change, and those with a gap of over 6 eV were about 1.2 eV off. The work and the dipole are unchecked. About a fifth of the library was added after this comparison: most of its magnets, ordered alloys and semimetals, every crystal of over 24 atoms, and those with Pr, Nd or a noble gas.", "properties": {"valence offset": {"bar": "missed, with a mean error in a change of 0.92 eV, against a bar of 0.35 and 1.76 for predicting no change", "least_change_taken_as_resolved": "0.95 eV"}, "conduction offset": {"bar": "missed, with a mean error in a change of 0.70 eV, against a bar of 0.35 and 1.42 for predicting no change", "least_change_taken_as_resolved": "0.95 eV"}}}, "known_limit": "Our DFT code often warns that a k-mesh, which is shifted off Γ, lacks the crystal's symmetry. For 107 bulk crystals with that warning, the HSE06 gaps were within 0.1 eV of VASP's. Its effect on the slabs is untested.", "warnings": ["Under this face, AlInN₂'s ordered cell has planes with unlike shares of In and Al, where a random alloy's are alike. So its bare levels and the values belong to this ordering and ending, and needn't be the alloy's.", "AlInN₂ is a small ordered cell, which stands for a crystal whose mixed atoms are usually disordered. Its gap and band edges may differ from a random one's by a few tenths of an eV.", "Nothing tests how far the two crystals would react in time, or whether this interface could be grown. Other faces, endings or oxygen contents can give very different values."], "caution": "Some of these results are doubtful; see the notes after them.", "substrate": {"formula": "AlInN2", "space_group": "Pmc2_1", "lattice_lengths_A": [3.288, 5.762, 5.368], "face": "(100)", "cells_in_the_ending": 1, "outer_planes_before_relaxing": "Al₂N₂, In₂N₂ at 1.6 Å", "on_the_relaxed_bare_face": "each element's outermost atom lies at a depth of 0.0 Å for N, 0.3 Å for Al and 1.6 Å for In", "hse06_gap_eV": 2.51, "r2scan_rvv10_gap_without_spin_orbit_coupling_eV": 1.75, "spin_orbit_coupling_included": true, "bare_ionisation_energy_eV": 6.79, "bare_electron_affinity_eV": 4.28}, "film": {"formula": "SrF2", "space_group": "Fm-3m", "lattice_lengths_A": [5.774, 5.774, 5.774], "face": "(110)", "cells_in_the_ending": 1, "outer_planes_before_relaxing": "SrF₂, SrF₂ at 2.0 Å", "on_the_relaxed_bare_face": "each element's outermost atom lies at a depth of 0.0 Å for F and 0.1 Å for Sr", "note": "The lattice lengths are the unstrained crystal's, and the bare levels the strained film's.", "hse06_gap_eV": 9.07, "r2scan_rvv10_gap_without_spin_orbit_coupling_eV": 7.5, "spin_orbit_coupling_included": true, "bare_ionisation_energy_eV": 8.66, "bare_electron_affinity_eV": -0.41}, "fit": "4 cells of SrF₂(110) on 3 of AlInN₂(100), with [001] along [010], in 92.8 Å² and 252 atoms; the film is strained by −0.2% and −1.4% in the plane and +0.8% along its normal", "values": {"valence_offset_eV": -4.47, "conduction_offset_eV": 2.08, "work_of_separation_J_per_m2": 1.05, "shortest_distance_across_A": 1.78, "interface_dipole_eV": -2.6, "alignment": "straddling (type I), with the lower conduction edge in AlInN₂ and the higher valence edge in AlInN₂"}, "standard_errors": {}, "definitions": {"valence_offset_eV": "The film's valence edge less the substrate's.", "conduction_offset_eV": "The film's conduction edge less the substrate's.", "work_of_separation_J_per_m2": "The energy to part the interface into two relaxed slabs, with the film still strained.", "shortest_distance_across_A": "The shortest distance between an atom of the substrate and one of the film.", "interface_dipole_eV": "How far joining raises the film's levels against the substrate's, from where a common vacuum level puts them."}, "search": ["the learned potential PET-MAD, with D3's dispersion, relaxed 32 placings of 2 pairs of endings, and has a work of separation of 1.11 J/m² for this one", "AlInN₂ ends, before relaxing and in one cell of its face, in Al₂N₂, In₂N₂ at 1.6 Å", "SrF₂ ends, before relaxing and in one cell of its face, in SrF₂, SrF₂ at 2.0 Å", "AlInN₂'s indices are on its ordered cell's axes, and its (100) is the (11-20) face of its parent wurtzite"], "other_endings": ["in the same DFT with AlInN₂ ending in In₂N₂, Al₂N₂ at 1.6 Å, which ranks 0.22 J/m² behind: valence offset −4.11 eV, conduction offset +2.45 eV, dipole −1.16 eV and work of separation 0.83 J/m², with a bare ionisation energy of 5.72 eV for AlInN₂ and F–In nearest across (its joined cell's furthest atom, of F, moved 0.99 Å)"], "bonding": "shortest distance across 1.78 Å (F–Al, the film's atom first); contacts within 1.17 times their covalent radii and 0.7 Å of both atoms' shortest: F–Al 4.3 per nm² at 1.78–1.83 Å, Sr–N 6.5 per nm² at 2.50–2.76 Å, Sr–Al 2.2 per nm² at 3.03 Å", "structure": {"cell_A": [[0.0, 5.762, 0.0], [-16.105, 0.0, 0.0], [0.0, 0.0, 50.4]], "symbols": "In In N N Al Al N N In In N N Al Al N N In In N N Al Al N N In In N N Al Al N N In In N N Al Al N N In In N N Al Al N N In In N N Al Al N N In In N N Al Al N N In In N N Al Al N N In In N N Al Al N N In In N N Al Al N N In In N N Al Al N N In In N N Al Al N N In In N N Al Al N N In In N N Al Al N N In In N N Al Al N N In In N N Al Al N N In In N N Al Al N N Sr F F Sr F F Sr F F Sr F F Sr F F Sr F F Sr F F Sr F F Sr F F Sr F F Sr F F Sr F F Sr F F Sr F F Sr F F Sr F F Sr F F Sr F F Sr F F Sr F F Sr F F Sr F F Sr F F Sr F F Sr F F Sr F F Sr F F Sr F F Sr F F Sr F F Sr F F Sr F F Sr F F Sr F F Sr F F Sr F F", "substrate_atoms": 144, "positions_from_the_learned_potential_A": [[-10.67, 4.85, 6.75], [-7.98, 0.91, 6.75], [-8.61, 4.69, 6.71], [-5.93, 1.07, 6.71], [-8.06, 3.81, 8.27], [-10.75, 1.95, 8.27], [-6.18, 3.65, 8.25], [-8.87, 2.11, 8.25], [-10.75, 4.75, 9.93], [-8.06, 1.01, 9.93], [-8.56, 4.67, 9.94], [-5.88, 1.1, 9.94], [-8.04, 3.81, 11.57], [-10.73, 1.96, 11.57], [-6.16, 3.65, 11.57], [-8.85, 2.11, 11.57], [-10.73, 4.75, 13.21], [-8.05, 1.01, 13.21], [-8.55, 4.67, 13.21], [-5.87, 1.09, 13.21], [-8.04, 3.81, 14.86], [-10.73, 1.96, 14.86], [-6.16, 3.65, 14.86], [-8.85, 2.11, 14.86], [-10.73, 4.75, 16.5], [-8.05, 1.01, 16.5], [-8.55, 4.67, 16.5], [-5.87, 1.09, 16.5], [-8.04, 3.81, 18.14], [-10.73, 1.96, 18.14], [-6.16, 3.65, 18.14], [-8.85, 2.11, 18.14], [-10.73, 4.75, 19.79], [-8.05, 1.01, 19.79], [-8.55, 4.67, 19.79], [-5.87, 1.09, 19.79], [-8.03, 3.82, 21.42], [-10.72, 1.97, 21.43], [-6.14, 3.68, 21.46], [-8.84, 2.11, 21.43], [-10.71, 4.76, 23.2], [-8.13, 1.06, 23.18], [-8.54, 4.74, 23.03], [-5.95, 1.06, 22.92], [-7.97, 3.82, 24.57], [-10.72, 2.06, 24.6], [-6.15, 3.64, 24.77], [-8.9, 2.24, 24.73], [-5.3, 4.85, 6.75], [-2.61, 0.91, 6.75], [-3.24, 4.69, 6.71], [-0.56, 1.07, 6.71], [-2.69, 3.81, 8.27], [-5.38, 1.95, 8.27], [-0.81, 3.65, 8.25], [-3.5, 2.11, 8.25], [-5.38, 4.75, 9.93], [-2.69, 1.01, 9.93], [-3.19, 4.67, 9.94], [-0.51, 1.1, 9.94], [-2.67, 3.81, 11.57], [-5.36, 1.96, 11.57], [-0.8, 3.65, 11.57], [-3.48, 2.11, 11.57], [-5.36, 4.75, 13.21], [-2.68, 1.01, 13.21], [-3.18, 4.67, 13.21], [-0.5, 1.09, 13.21], [-2.67, 3.81, 14.86], [-5.36, 1.96, 14.86], [-0.8, 3.65, 14.86], [-3.48, 2.11, 14.86], [-5.36, 4.75, 16.5], [-2.68, 1.01, 16.5], [-3.18, 4.67, 16.5], [-0.5, 1.09, 16.5], [-2.67, 3.81, 18.14], [-5.36, 1.96, 18.14], [-0.8, 3.65, 18.14], [-3.48, 2.11, 18.14], [-5.36, 4.75, 19.79], [-2.68, 1.01, 19.79], [-3.18, 4.67, 19.79], [-0.5, 1.09, 19.79], [-2.67, 3.8, 21.43], [-5.35, 1.97, 21.36], [-0.79, 3.65, 21.43], [-3.46, 2.08, 21.47], [-5.37, 4.81, 23.15], [-2.66, 1.0, 23.2], [-3.19, 4.68, 23.06], [-0.49, 1.02, 23.03], [-2.67, 3.7, 24.6], [-5.3, 2.17, 24.2], [-0.85, 3.52, 24.73], [-3.61, 2.11, 24.75], [-16.03, 4.85, 6.75], [-13.35, 0.91, 6.75], [-13.98, 4.69, 6.71], [-11.29, 1.07, 6.71], [-13.43, 3.81, 8.27], [-0.01, 1.95, 8.27], [-11.55, 3.65, 8.25], [-14.24, 2.11, 8.25], [-0.01, 4.75, 9.93], [-13.43, 1.01, 9.93], [-13.93, 4.67, 9.94], [-11.25, 1.1, 9.94], [-13.41, 3.81, 11.57], [-16.09, 1.96, 11.57], [-11.53, 3.65, 11.57], [-14.22, 2.11, 11.57], [-16.1, 4.75, 13.21], [-13.42, 1.01, 13.21], [-13.92, 4.67, 13.21], [-11.24, 1.09, 13.21], [-13.41, 3.81, 14.86], [-16.09, 1.96, 14.86], [-11.53, 3.65, 14.86], [-14.22, 2.11, 14.86], [-16.1, 4.75, 16.5], [-13.42, 1.01, 16.5], [-13.92, 4.67, 16.5], [-11.24, 1.09, 16.5], [-13.41, 3.81, 18.14], [-16.09, 1.96, 18.14], [-11.53, 3.65, 18.14], [-14.22, 2.11, 18.14], [-16.1, 4.75, 19.79], [-13.42, 1.01, 19.79], [-13.92, 4.67, 19.79], [-11.24, 1.09, 19.79], [-13.4, 3.79, 21.36], [-16.09, 1.94, 21.42], [-11.52, 3.68, 21.47], [-14.19, 2.08, 21.46], [-0.08, 4.7, 23.18], [-13.42, 0.95, 23.15], [-14.01, 4.7, 22.93], [-11.24, 1.08, 23.06], [-13.35, 3.59, 24.2], [-16.03, 1.94, 24.57], [-11.66, 3.65, 24.75], [-14.21, 2.12, 24.77], [-0.82, 2.88, 43.55], [-2.83, 4.25, 43.68], [-2.83, 1.52, 43.69], [-2.83, 0.0, 41.71], [-0.82, 1.45, 41.62], [-0.82, 4.31, 41.62], [-0.82, 2.88, 39.57], [-2.83, 4.34, 39.6], [-2.83, 1.43, 39.61], [-2.83, 0.0, 37.54], [-0.82, 1.46, 37.54], [-0.82, 4.31, 37.54], [-0.82, 2.88, 35.48], [-2.83, 4.34, 35.48], [-2.83, 1.43, 35.48], [-2.83, 0.0, 33.42], [-0.82, 1.46, 33.42], [-0.82, 4.31, 33.42], [-0.82, 2.9, 31.37], [-2.88, 4.39, 31.31], [-2.81, 1.49, 31.37], [-2.85, 0.2, 29.34], [-0.6, 1.55, 29.25], [-0.95, 4.45, 29.31], [-0.89, 3.16, 27.25], [-3.03, 4.46, 26.21], [-2.84, 2.02, 27.84], [-4.85, 2.88, 43.55], [-6.86, 4.25, 43.68], [-6.86, 1.52, 43.69], [-6.86, 0.0, 41.71], [-4.85, 1.45, 41.62], [-4.85, 4.31, 41.62], [-4.85, 2.88, 39.57], [-6.86, 4.34, 39.6], [-6.86, 1.43, 39.61], [-6.86, 0.0, 37.54], [-4.85, 1.46, 37.54], [-4.85, 4.31, 37.54], [-4.85, 2.88, 35.48], [-6.86, 4.34, 35.48], [-6.86, 1.43, 35.48], [-6.86, 0.0, 33.42], [-4.85, 1.46, 33.42], [-4.85, 4.31, 33.42], [-4.85, 2.92, 31.39], [-6.82, 4.36, 31.35], [-6.89, 1.46, 31.38], [-6.86, 0.1, 29.35], [-4.9, 1.53, 29.42], [-4.85, 4.46, 29.0], [-4.83, 2.94, 27.11], [-8.41, 4.68, 26.06], [-6.78, 1.61, 27.44], [-8.87, 2.88, 43.55], [-10.89, 4.25, 43.68], [-10.89, 1.52, 43.69], [-10.89, 0.0, 41.71], [-8.87, 1.45, 41.62], [-8.87, 4.31, 41.62], [-8.87, 2.88, 39.57], [-10.89, 4.34, 39.6], [-10.89, 1.43, 39.61], [-10.89, 0.0, 37.54], [-8.87, 1.46, 37.54], [-8.87, 4.31, 37.54], [-8.87, 2.88, 35.48], [-10.89, 4.34, 35.48], [-10.89, 1.43, 35.48], [-10.89, 0.0, 33.42], [-8.87, 1.46, 33.42], [-8.87, 4.31, 33.42], [-8.87, 2.87, 31.37], [-10.86, 4.28, 31.37], [-10.93, 1.37, 31.31], [-10.9, 5.56, 29.33], [-9.0, 1.31, 29.31], [-8.64, 4.21, 29.24], [-8.95, 2.6, 27.25], [-10.9, 3.75, 27.84], [-11.09, 1.3, 26.21], [-12.9, 2.88, 43.55], [-14.91, 4.25, 43.68], [-14.91, 1.52, 43.69], [-14.91, 0.0, 41.71], [-12.9, 1.45, 41.62], [-12.9, 4.31, 41.62], [-12.9, 2.88, 39.57], [-14.91, 4.34, 39.6], [-14.91, 1.43, 39.61], [-14.91, 0.0, 37.54], [-12.9, 1.46, 37.54], [-12.9, 4.31, 37.54], [-12.9, 2.88, 35.48], [-14.91, 4.34, 35.48], [-14.91, 1.43, 35.48], [-14.91, 0.0, 33.42], [-12.9, 1.46, 33.42], [-12.9, 4.31, 33.42], [-12.9, 2.84, 31.39], [-14.94, 4.31, 31.38], [-14.87, 1.4, 31.34], [-14.91, 5.66, 29.35], [-12.91, 1.3, 29.0], [-12.96, 4.23, 29.42], [-12.88, 2.82, 27.11], [-14.83, 4.15, 27.44], [-0.36, 1.08, 26.06]], "relaxed_positions_A": [[-10.67, 4.85, 6.75], [-7.98, 0.91, 6.75], [-8.61, 4.69, 6.71], [-5.93, 1.07, 6.71], [-8.06, 3.81, 8.27], [-10.75, 1.95, 8.27], [-6.18, 3.65, 8.25], [-8.87, 2.11, 8.25], [-10.75, 4.75, 9.93], [-8.06, 1.01, 9.93], [-8.56, 4.67, 9.94], [-5.88, 1.1, 9.94], [-8.04, 3.81, 11.57], [-10.73, 1.96, 11.57], [-6.16, 3.65, 11.57], [-8.85, 2.11, 11.57], [-10.73, 4.75, 13.21], [-8.05, 1.01, 13.21], [-8.55, 4.67, 13.21], [-5.87, 1.09, 13.21], [-8.04, 3.81, 14.86], [-10.73, 1.96, 14.86], [-6.16, 3.65, 14.86], [-8.85, 2.11, 14.86], [-10.73, 4.75, 16.5], [-8.05, 1.01, 16.5], [-8.55, 4.67, 16.5], [-5.87, 1.09, 16.5], [-8.04, 3.81, 18.14], [-10.73, 1.96, 18.14], [-6.16, 3.65, 18.14], [-8.85, 2.11, 18.14], [-10.73, 4.75, 19.79], [-8.05, 1.01, 19.79], [-8.55, 4.67, 19.79], [-5.87, 1.09, 19.79], [-8.04, 3.82, 21.42], [-10.72, 1.97, 21.43], [-6.14, 3.68, 21.46], [-8.84, 2.12, 21.43], [-10.71, 4.75, 23.22], [-8.13, 1.08, 23.17], [-8.55, 4.74, 23.03], [-5.95, 1.08, 22.95], [-7.98, 3.83, 24.58], [-10.72, 2.05, 24.61], [-6.16, 3.65, 24.8], [-8.91, 2.25, 24.73], [-5.3, 4.85, 6.75], [-2.61, 0.91, 6.75], [-3.24, 4.69, 6.71], [-0.56, 1.07, 6.71], [-2.69, 3.81, 8.27], [-5.38, 1.95, 8.27], [-0.81, 3.65, 8.25], [-3.5, 2.11, 8.25], [-5.38, 4.75, 9.93], [-2.69, 1.01, 9.93], [-3.19, 4.67, 9.94], [-0.51, 1.1, 9.94], [-2.67, 3.81, 11.57], [-5.36, 1.96, 11.57], [-0.8, 3.65, 11.57], [-3.48, 2.11, 11.57], [-5.36, 4.75, 13.21], [-2.68, 1.01, 13.21], [-3.18, 4.67, 13.21], [-0.5, 1.09, 13.21], [-2.67, 3.81, 14.86], [-5.36, 1.96, 14.86], [-0.8, 3.65, 14.86], [-3.48, 2.11, 14.86], [-5.36, 4.75, 16.5], [-2.68, 1.01, 16.5], [-3.18, 4.67, 16.5], [-0.5, 1.09, 16.5], [-2.67, 3.81, 18.14], [-5.36, 1.96, 18.14], [-0.8, 3.65, 18.14], [-3.48, 2.11, 18.14], [-5.36, 4.75, 19.79], [-2.68, 1.01, 19.79], [-3.18, 4.67, 19.79], [-0.5, 1.09, 19.79], [-2.67, 3.8, 21.43], [-5.35, 1.97, 21.36], [-0.79, 3.64, 21.43], [-3.47, 2.08, 21.48], [-5.37, 4.81, 23.15], [-2.66, 1.02, 23.22], [-3.2, 4.68, 23.07], [-0.49, 1.02, 23.03], [-2.67, 3.71, 24.61], [-5.3, 2.18, 24.23], [-0.86, 3.51, 24.73], [-3.61, 2.11, 24.81], [-16.03, 4.85, 6.75], [-13.35, 0.91, 6.75], [-13.98, 4.69, 6.71], [-11.29, 1.07, 6.71], [-13.43, 3.81, 8.27], [-0.01, 1.95, 8.27], [-11.55, 3.65, 8.25], [-14.24, 2.11, 8.25], [-0.01, 4.75, 9.93], [-13.43, 1.01, 9.93], [-13.93, 4.67, 9.94], [-11.25, 1.1, 9.94], [-13.41, 3.81, 11.57], [-16.09, 1.96, 11.57], [-11.53, 3.65, 11.57], [-14.22, 2.11, 11.57], [-16.1, 4.75, 13.21], [-13.42, 1.01, 13.21], [-13.92, 4.67, 13.21], [-11.24, 1.09, 13.21], [-13.41, 3.81, 14.86], [-16.09, 1.96, 14.86], [-11.53, 3.65, 14.86], [-14.22, 2.11, 14.86], [-16.1, 4.75, 16.5], [-13.42, 1.01, 16.5], [-13.92, 4.67, 16.5], [-11.24, 1.09, 16.5], [-13.41, 3.81, 18.14], [-16.09, 1.96, 18.14], [-11.53, 3.65, 18.14], [-14.22, 2.11, 18.14], [-16.1, 4.75, 19.79], [-13.42, 1.01, 19.79], [-13.92, 4.67, 19.79], [-11.24, 1.09, 19.79], [-13.4, 3.79, 21.36], [-16.09, 1.94, 21.42], [-11.52, 3.68, 21.48], [-14.2, 2.08, 21.46], [-0.07, 4.69, 23.17], [-13.43, 0.95, 23.15], [-14.0, 4.68, 22.95], [-11.25, 1.08, 23.07], [-13.35, 3.58, 24.23], [-16.04, 1.93, 24.58], [-11.66, 3.65, 24.81], [-14.21, 2.11, 24.8], [-0.79, 2.88, 43.45], [-2.8, 4.25, 43.59], [-2.8, 1.51, 43.59], [-2.81, 0.0, 41.61], [-0.79, 1.45, 41.53], [-0.79, 4.31, 41.52], [-0.79, 2.88, 39.47], [-2.8, 4.34, 39.51], [-2.8, 1.42, 39.51], [-2.8, 0.0, 37.44], [-0.79, 1.45, 37.44], [-0.79, 4.31, 37.44], [-0.79, 2.88, 35.38], [-2.8, 4.34, 35.38], [-2.8, 1.43, 35.38], [-2.8, 0.0, 33.32], [-0.79, 1.45, 33.32], [-0.79, 4.31, 33.32], [-0.8, 2.91, 31.25], [-2.84, 4.41, 31.24], [-2.78, 1.47, 31.29], [-2.81, 0.21, 29.22], [-0.54, 1.56, 29.17], [-0.9, 4.49, 29.28], [-0.85, 3.2, 27.21], [-3.03, 4.51, 26.22], [-2.82, 2.33, 28.12], [-4.82, 2.88, 43.45], [-6.83, 4.25, 43.59], [-6.83, 1.51, 43.59], [-6.83, 0.0, 41.61], [-4.82, 1.45, 41.53], [-4.82, 4.31, 41.52], [-4.82, 2.88, 39.47], [-6.83, 4.34, 39.51], [-6.83, 1.42, 39.51], [-6.83, 0.0, 37.44], [-4.82, 1.45, 37.44], [-4.82, 4.31, 37.44], [-4.82, 2.88, 35.38], [-6.83, 4.34, 35.38], [-6.83, 1.43, 35.38], [-6.83, 0.0, 33.32], [-4.82, 1.45, 33.32], [-4.82, 4.31, 33.32], [-4.81, 2.93, 31.26], [-6.81, 4.35, 31.29], [-6.85, 1.46, 31.31], [-6.83, 0.07, 29.29], [-4.89, 1.46, 29.36], [-4.83, 4.44, 29.05], [-4.81, 2.96, 27.11], [-8.46, 4.69, 26.06], [-6.74, 1.59, 27.41], [-8.84, 2.88, 43.45], [-10.86, 4.25, 43.59], [-10.86, 1.51, 43.59], [-10.86, 0.0, 41.61], [-8.84, 1.45, 41.53], [-8.84, 4.31, 41.52], [-8.84, 2.88, 39.47], [-10.86, 4.34, 39.51], [-10.86, 1.42, 39.51], [-10.86, 0.0, 37.44], [-8.84, 1.45, 37.44], [-8.84, 4.31, 37.44], [-8.84, 2.88, 35.38], [-10.86, 4.34, 35.38], [-10.86, 1.43, 35.38], [-10.86, 0.0, 33.32], [-8.84, 1.45, 33.32], [-8.84, 4.31, 33.32], [-8.85, 2.86, 31.25], [-10.83, 4.29, 31.29], [-10.89, 1.35, 31.24], [-10.87, 5.55, 29.22], [-8.95, 1.27, 29.28], [-8.59, 4.2, 29.17], [-8.91, 2.56, 27.21], [-10.87, 3.44, 28.12], [-11.08, 1.26, 26.22], [-12.87, 2.88, 43.45], [-14.88, 4.25, 43.59], [-14.88, 1.51, 43.59], [-14.88, 0.0, 41.61], [-12.87, 1.45, 41.53], [-12.87, 4.31, 41.52], [-12.87, 2.88, 39.47], [-14.88, 4.34, 39.51], [-14.88, 1.42, 39.51], [-14.88, 0.0, 37.44], [-12.87, 1.45, 37.44], [-12.87, 4.31, 37.44], [-12.87, 2.88, 35.38], [-14.88, 4.34, 35.38], [-14.88, 1.43, 35.38], [-14.88, 0.0, 33.32], [-12.87, 1.45, 33.32], [-12.87, 4.31, 33.32], [-12.86, 2.83, 31.26], [-14.9, 4.3, 31.31], [-14.86, 1.41, 31.29], [-14.88, 5.69, 29.29], [-12.89, 1.32, 29.05], [-12.94, 4.3, 29.36], [-12.87, 2.8, 27.11], [-14.79, 4.17, 27.41], [-0.41, 1.07, 26.06]], "largest_force_eV_per_A": 0.079}, "notes_on_the_results": {"warnings": ["The joined cell has rearranged, moving an atom of F in SrF₂ by 2.0 Å, and another search could end elsewhere.", "The crystals have begun to react or mix, and the values include that. These atoms have lost at least half of their shortest bonds to their own crystal, and are bonded to the other: 2 F of SrF₂ (from Sr to Al)."]}, "run_times": ["structure search with the learned potential PET-MAD and D3 (252 atoms): 611 s on 16 vCPUs (Intel Xeon).", "r²SCAN+rVV10 potentials and edges of a bulk crystal in our DFT code, 2 runs (3 to 8 atoms): 5 to 8 s each on 16 vCPUs (AMD EPYC, Intel Xeon).", "HSE06 band edges of a bulk crystal in our DFT code, 2 runs (3 to 8 atoms): 9 s each on 16 vCPUs (AMD EPYC, Intel Xeon).", "r²SCAN+rVV10 relaxation of a slab in our DFT code, 5 runs (108 to 252 atoms): 64 to 1,939 s each on 16 vCPUs (AMD EPYC, Intel Xeon).", "r²SCAN+rVV10 single point of a slab in our DFT code, 5 runs (108 to 252 atoms): 49 to 979 s each on 16 vCPUs (AMD EPYC, Intel Xeon)."]}